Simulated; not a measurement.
{"material": "amorphous Ge₃₇Ga₁₃Se₄₁.₅S₈.₅", "family": "chalcogenide glasses", "design": {"Ge": 37, "As": 0, "Sb": 0, "Si": 0, "Ga": 13, "chalcogens": {"Se": 83, "S": 17}}, "nominal_atomic_percent": {"Ge": 37, "Ga": 13, "Se": 41.5, "S": 8.5}, "method": "One small cell of this glass, which a learned potential quenched from the melt. r²SCAN-D3 in the DFT code relaxed the atoms without spin, in a cell whose volume the potential had set, and HSE06 was run on the result. A gap lies between a cell's highest filled and lowest empty levels at Γ. The gap without tail states leaves about four orbitals per hundred atoms out of each band. The formation energy is from the elements' crystals, with no correction. The quench is many orders of magnitude faster than any real melt's, and the glass has no hydrogen or pores, so a deposited film may be denser or lighter. This composition may crystallise or unmix when it is really melted. In tests r²SCAN-D3 lowered the potential's resting cells by 20 to 75 meV/atom, so the potential's structures are approximate.", "check_against_measurements": "None of these values has been checked against measurements.", "atoms_in_the_cell": {"Ga": 10, "Ge": 29, "S": 7, "Se": 32}, "shows_crystalline_order": false, "formation_energy_ev_per_atom": -0.242, "r2scan_gap_ev": 0.822, "r2scan_gap_without_tail_states_ev": 1.459, "hse06_gap_ev": 1.202, "hse06_gap_without_tail_states_ev": 1.818, "relaxation": {"converged": true, "steps": 14, "energy_change_ev": -2.941, "largest_force_left_ev_per_angstrom": 0.031}, "structure_from_the_learned_potential": {"cubic_cell_side_angstrom": 12.657, "positions_angstrom": {"Ga": [[1.624, 9.42, 5.618], [11.262, 8.847, 8.764], [3.317, 7.243, 8.79], [10.23, 8.425, 5.357], [2.798, 3.472, 8.634], [6.612, 6.681, 6.616], [12.483, 8.931, 12.618], [3.317, 11.295, 2.345], [8.694, 7.842, 0.341], [7.763, 3.07, 0.411]], "Ge": [[10.916, 1.074, 1.674], [6.766, 0.037, 4.602], [0.538, 5.983, 5.91], [3.343, 3.185, 1.277], [1.593, 8.359, 3.368], [6.168, 3.176, 9.779], [0.776, 2.001, 11.514], [9.722, 10.716, 10.851], [6.693, 5.218, 0.884], [6.248, 9.199, 3.389], [4.06, 5.065, 4.173], [8.009, 11.361, 7.999], [7.921, 5.108, 10.222], [10.548, 5.158, 0.966], [5.708, 1.763, 3.09], [5.524, 1.274, 8.228], [9.701, 5.842, 8.461], [2.269, 8.856, 12.187], [10.346, 11.309, 2.138], [12.191, 9.565, 2.33], [9.045, 11.73, 4.208], [10.756, 12.378, 6.051], [0.16, 2.039, 3.357], [5.309, 10.785, 5.18], [11.893, 2.163, 7.385], [8.37, 3.598, 5.964], [2.341, 12.553, 11.859], [4.969, 9.894, 7.504], [4.309, 1.268, 12.628]], "S": [[4.17, 3.972, 10.409], [5.166, 12.518, 1.633], [9.022, 6.648, 6.375], [3.192, 10.591, 11.093], [8.357, 9.638, 4.875], [11.802, 6.636, 8.762], [9.376, 4.063, 11.717]], "Se": [[2.746, 6.841, 11.055], [5.192, 7.51, 4.85], [8.808, 2.105, 2.315], [10.851, 7.124, 12.068], [3.021, 11.499, 4.773], [3.197, 2.392, 3.558], [3.415, 1.618, 7.255], [11.796, 9.898, 6.552], [7.424, 1.162, 6.635], [5.685, 11.598, 9.152], [12.125, 10.351, 10.579], [12.197, 3.63, 5.378], [8.708, 10.327, 0.452], [8.365, 6.305, 2.241], [11.194, 1.237, 11.959], [1.14, 3.742, 0.513], [2.558, 9.424, 7.885], [3.501, 8.912, 1.802], [6.826, 6.828, 11.683], [11.146, 7.611, 3.346], [4.375, 5.413, 1.568], [8.893, 9.021, 9.337], [6.572, 1.501, 11.667], [9.183, 0.035, 9.694], [1.694, 5.922, 3.595], [9.732, 3.396, 8.108], [6.191, 4.355, 6.832], [12.635, 12.56, 4.54], [2.798, 5.475, 7.159], [5.782, 7.804, 8.63], [1.327, 12.164, 1.362], [0.499, 3.356, 9.454]]}}, "structure_relaxed_by_dft": {"cubic_cell_side_angstrom": 12.657, "positions_angstrom": {"Ga": [[2.743, 8.78, 5.008], [11.079, 8.946, 8.951], [3.31, 7.295, 8.679], [10.068, 8.372, 5.361], [2.692, 3.389, 8.59], [6.522, 6.738, 6.528], [12.531, 9.084, 0.282], [3.358, 11.126, 2.032], [8.751, 8.04, 0.594], [7.693, 3.151, 0.334]], "Ge": [[10.87, 1.358, 1.995], [6.786, 0.2, 4.574], [0.617, 5.94, 5.839], [3.299, 2.954, 1.191], [1.586, 7.945, 2.951], [6.168, 3.098, 9.736], [0.73, 1.932, 11.597], [9.737, 10.988, 11.012], [6.607, 5.31, 0.915], [6.514, 9.147, 3.385], [4.048, 4.63, 4.123], [8.294, 11.458, 7.991], [7.619, 5.504, 10.291], [10.401, 5.204, 0.999], [5.816, 1.737, 2.818], [5.387, 1.295, 8.151], [9.645, 6.016, 8.668], [2.256, 8.662, 12.075], [10.374, 11.52, 2.31], [12.328, 9.915, 2.639], [8.969, 11.665, 4.325], [10.635, 12.237, 6.257], [0.301, 2.041, 3.654], [5.439, 10.852, 4.92], [11.771, 2.269, 7.663], [8.405, 3.66, 6.116], [2.558, 12.292, 11.149], [4.973, 10.049, 7.303], [4.347, 1.04, 12.462]], "S": [[4.028, 3.565, 10.406], [5.28, 12.364, 1.523], [8.898, 6.641, 6.441], [3.407, 10.088, 10.86], [8.163, 9.626, 5.108], [11.742, 6.802, 8.772], [9.226, 4.327, 11.707]], "Se": [[2.74, 6.641, 10.881], [5.112, 7.452, 4.666], [8.63, 2.361, 2.37], [10.798, 7.287, 12.246], [3.101, 11.262, 4.478], [3.264, 2.131, 3.503], [3.29, 1.558, 7.112], [11.517, 9.783, 6.708], [7.397, 1.248, 6.676], [5.651, 11.641, 8.986], [12.069, 10.408, 10.717], [12.199, 3.654, 5.623], [8.717, 10.61, 0.605], [8.343, 6.314, 2.364], [11.065, 1.329, 12.249], [1.124, 3.7, 0.622], [2.607, 9.371, 7.461], [3.674, 8.725, 1.573], [6.74, 7.256, 12.05], [11.112, 7.781, 3.353], [4.262, 5.269, 1.543], [8.752, 9.252, 9.641], [6.654, 1.438, 11.657], [9.323, 0.228, 9.7], [1.719, 5.474, 3.622], [9.609, 3.54, 8.391], [6.2, 4.453, 6.98], [0.018, 12.61, 4.975], [2.878, 5.439, 7.152], [5.775, 8.019, 8.458], [1.563, 12.069, 0.813], [0.421, 3.508, 9.426]]}}, "run_times": ["a learned potential's quench at 0.5 K/ps in LAMMPS, 4 melts to a run, 4 runs (400 atoms): 7,527 to 7,670 s each on 4 vCPUs (AMD EPYC).", "a learned potential's quench of 6 small cells in LAMMPS (79 atoms): 335 s on 4 vCPUs (AMD EPYC).", "r²SCAN-D3 relaxation, 6 runs (77 to 80 atoms): 99 to 265 s each on 16 vCPUs (AMD EPYC, Intel Xeon).", "r²SCAN-D3 single point, 6 runs (77 to 80 atoms): 8 to 15 s each on 16 vCPUs (AMD EPYC).", "HSE06 single point, 6 runs (77 to 80 atoms): 23 to 38 s each on 16 vCPUs (AMD EPYC)."]}